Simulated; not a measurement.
{"material": "amorphous Si₅₆Al₄₄ oxynitride with 11% N", "family": "silicate, aluminate and oxynitride glasses", "design": {"Al": 44, "Mg": 0, "Sr": 0, "La": 0, "Y": 0, "Sc": 0, "Ta": 0, "Ti": 0, "nitrogen": 11}, "nominal_atomic_percent": {"Si": 20.84, "Al": 16.37, "O": 55.88, "N": 6.91}, "method": "One small cell of this glass, which a learned potential quenched from the melt. r²SCAN in the DFT code relaxed the atoms without spin, in a cell whose volume the potential had set, and HSE06 was run on the result. A gap lies between a cell's highest filled and lowest empty levels at Γ, so tail and defect states count. The formation energy is from the elements' crystals and O₂ and N₂ molecules, with no correction. The quench is many orders of magnitude faster than any real melt's, and the glass has no hydrogen or pores, so a deposited film may be denser or lighter. This composition may crystallise, unmix or lose nitrogen when it is really melted.", "check_against_measurements": "None of these values has been checked against measurements.", "atoms_in_the_cell": {"Al": 13, "N": 5, "O": 44, "Si": 16}, "shows_crystalline_order": false, "formation_energy_ev_per_atom": -2.772, "r2scan_gap_ev": 3.921, "hse06_gap_ev": 4.894, "relaxation": {"converged": true, "steps": 6, "energy_change_ev": -0.098, "largest_force_left_ev_per_angstrom": 0.054}, "structure_from_the_learned_potential": {"cubic_cell_side_angstrom": 10.044, "positions_angstrom": {"Al": [[6.228, 1.072, 4.357], [7.835, 3.379, 6.382], [5.686, 7.6, 5.931], [1.214, 0.142, 5.406], [2.443, 4.321, 6.497], [4.286, 8.599, 8.624], [0.18, 5.616, 6.221], [8.143, 0.626, 6.185], [3.734, 9.541, 5.534], [7.738, 6.084, 6.805], [1.757, 7.077, 4.494], [3.63, 5.282, 9.319], [6.252, 7.162, 9.308]], "N": [[9.904, 3.83, 9.609], [6.847, 0.761, 2.639], [4.476, 1.018, 4.798], [3.042, 9.689, 9.331], [7.922, 7.979, 2.779]], "O": [[8.364, 8.631, 9.131], [4.785, 8.351, 4.425], [9.432, 0.073, 2.899], [7.547, 0.944, 0.035], [8.279, 2.942, 1.647], [4.559, 8.681, 6.883], [0.377, 4.87, 1.657], [2.867, 6.916, 3.189], [9.741, 0.133, 6.091], [9.394, 6.742, 7.408], [9.962, 6.743, 4.551], [5.888, 8.949, 9.431], [2.613, 3.119, 5.322], [1.051, 1.572, 8.57], [7.379, 9.708, 4.796], [0.774, 8.858, 8.298], [6.612, 7.114, 7.608], [7.771, 5.601, 3.101], [5.405, 6.797, 2.414], [7.369, 2.067, 5.363], [7.416, 7.05, 5.321], [0.65, 2.204, 1.779], [1.961, 5.604, 9.35], [1.878, 5.863, 5.811], [4.048, 3.168, 3.048], [7.115, 0.255, 7.518], [2.411, 0.333, 6.759], [5.828, 2.695, 1.078], [9.901, 6.796, 9.917], [1.508, 1.074, 3.98], [1.58, 9.852, 1.582], [3.545, 1.488, 1.144], [3.883, 4.505, 7.608], [3.859, 4.127, 0.515], [2.121, 8.693, 5.044], [8.845, 2.465, 7.459], [5.096, 3.491, 5.418], [4.904, 6.054, 5.793], [6.643, 4.508, 7.166], [7.094, 6.381, 0.514], [4.477, 6.848, 9.197], [8.71, 4.815, 5.897], [4.004, 8.939, 1.841], [0.869, 4.048, 7.225]], "Si": [[7.132, 1.819, 1.363], [7.921, 9.622, 3.191], [0.158, 2.905, 8.229], [0.793, 0.815, 2.579], [1.786, 0.122, 8.276], [0.587, 5.353, 0.075], [4.223, 7.759, 2.969], [6.987, 6.666, 2.081], [4.274, 2.905, 1.453], [3.94, 2.602, 4.589], [8.396, 6.833, 4.002], [5.14, 4.663, 6.49], [9.764, 3.392, 1.238], [9.681, 7.805, 8.688], [3.086, 9.992, 0.971], [7.248, 9.825, 9.021]]}}, "structure_relaxed_by_dft": {"cubic_cell_side_angstrom": 10.044, "positions_angstrom": {"Al": [[6.215, 1.056, 4.329], [7.81, 3.368, 6.368], [5.677, 7.609, 5.917], [1.188, 0.109, 5.419], [2.447, 4.316, 6.508], [4.292, 8.612, 8.635], [0.184, 5.596, 6.241], [8.144, 0.622, 6.17], [3.742, 9.553, 5.531], [7.74, 6.086, 6.804], [1.766, 7.07, 4.485], [3.617, 5.279, 9.346], [6.254, 7.154, 9.317]], "N": [[9.926, 3.808, 9.605], [6.826, 0.764, 2.605], [4.473, 1.034, 4.808], [3.052, 9.706, 9.35], [7.914, 7.982, 2.791]], "O": [[8.394, 8.663, 9.102], [4.784, 8.354, 4.426], [9.418, 0.119, 2.929], [7.564, 0.958, 10.044], [8.281, 2.929, 1.631], [4.57, 8.693, 6.889], [0.33, 4.883, 1.639], [2.876, 6.899, 3.185], [9.718, 0.05, 6.109], [9.39, 6.735, 7.406], [9.957, 6.739, 4.546], [5.91, 8.942, 9.428], [2.63, 3.151, 5.302], [1.014, 1.535, 8.57], [7.372, 9.715, 4.775], [0.825, 8.82, 8.296], [6.627, 7.115, 7.621], [7.759, 5.607, 3.094], [5.405, 6.817, 2.388], [7.377, 2.059, 5.337], [7.407, 7.039, 5.314], [0.682, 2.239, 1.811], [1.947, 5.622, 9.341], [1.868, 5.864, 5.829], [4.138, 3.171, 3.06], [7.088, 0.261, 7.495], [2.405, 0.339, 6.761], [5.831, 2.708, 1.015], [9.878, 6.787, 9.92], [1.492, 1.062, 4.014], [1.566, 9.868, 1.6], [3.543, 1.49, 1.193], [3.88, 4.493, 7.619], [3.814, 4.126, 0.546], [2.131, 8.686, 5.041], [8.841, 2.442, 7.425], [5.128, 3.51, 5.428], [4.894, 6.066, 5.841], [6.654, 4.52, 7.18], [7.108, 6.372, 0.514], [4.483, 6.846, 9.204], [8.71, 4.81, 5.908], [3.992, 8.954, 1.86], [0.866, 4.019, 7.211]], "Si": [[7.123, 1.82, 1.331], [7.915, 9.639, 3.168], [0.142, 2.879, 8.219], [0.789, 0.834, 2.604], [1.8, 0.116, 8.278], [0.572, 5.347, 0.062], [4.22, 7.761, 2.966], [6.987, 6.676, 2.08], [4.288, 2.903, 1.463], [3.969, 2.623, 4.594], [8.395, 6.835, 3.995], [5.148, 4.669, 6.514], [9.767, 3.385, 1.234], [9.693, 7.806, 8.687], [3.073, 10.006, 1.002], [7.256, 9.828, 8.99]]}}, "run_times": ["a learned potential's quench at 7 K/ps in LAMMPS, 4 melts to a run, 4 runs (398 to 403 atoms): 4,027 to 4,155 s each on 4 vCPUs (AMD EPYC).", "a learned potential's quench of 6 small cells in LAMMPS (78 atoms): 203 s on 4 vCPUs (AMD EPYC).", "r²SCAN relaxation, 6 runs (78 to 83 atoms): 14 to 45 s each on 16 vCPUs (AMD EPYC).", "r²SCAN single point, 6 runs (78 to 83 atoms): 8 to 11 s each on 16 vCPUs (AMD EPYC).", "HSE06 single point, 6 runs (78 to 83 atoms): 13 to 28 s each on 16 vCPUs (AMD EPYC)."]}